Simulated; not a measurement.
{"material": "P6/mmm NbB₂(11-20) on P-3m1 HfSe₂(0001)", "family": "metals on semiconductors and insulators", "design": {"substrate": "HfSe2", "film": "NbB2", "fit": 1}, "method": "One abrupt interface between two stoichiometric slabs in vacuum, at 0 K, with the film strained to the substrate. Indices are on the axes of each space group's standard setting. Each crystal was relaxed beforehand in r²SCAN+rVV10 in VASP. The learned potential PET-MAD ranked its faces and endings, and with D3 chose the arrangement, and but for magnetic metals and some other magnets set the film's thinning and inner displacements and each slab's far face, which DFT holds as they are. r²SCAN+rVV10 in our DFT code (PAW, 480 eV, dipole correction) relaxed up to 6 Å on each side of the interface, and the same atoms of each slab alone, for up to three pairs of endings. The values are those of the pair with the highest work of separation less the cost of its two cuts, which is the potential's less what the bare slabs gain in DFT. Band edges are those of the unstrained bulk crystals in HSE06, plus any spin–orbit shift from r²SCAN in VASP, lined up by the atoms' potentials in each slab's middle, and followed to the interface along any field there.", "check_against_measurements": {"summary": "The barriers were compared with published measurements on 249 pairs, whatever face was measured and with a pair's two barriers related by its measured gap, and were 0.45 eV off for electrons and 0.53 for holes (root mean square), with the largest misses on wide gaps. Their differences between two substrates under one metal beat predicting none, though for electrons only narrowly without the gaps of over 5 eV, but those between two metals on one substrate didn't: they were 0.44 eV off against 0.38, though 70% of those measured at 0.2 eV or more had the right sign. The works were compared with those of 62 pairs, mostly from liquid drops on ceramics or glass and then raised by 28% (the median by which the solid metals' calculated surface energies exceed their liquids' measured surface tensions), and were 0.76 J/m² too high on average, most of all on nitrides, SiC and diamond, and their differences were worse than predicting none (1.04 against 0.54 J/m²). The dipole is unchecked. Where two metals' barriers were calculated to differ by 0.65 eV or more, the measured difference was typically a third of that, so a ranking of metals is the calculation's, and may not hold in real contacts. The 25 electron barriers that were calculated at 0.6 eV or less, with 1.5 eV or more for holes, were 0.5 eV too low on average. About a fifth of the library was added after this comparison: most of its magnets, ordered alloys and semimetals, every crystal of over 24 atoms, and those with Pr, Nd or a noble gas. Eleven electron barriers with those metals, seven of them Cr's, were then 0.77 eV off, or 0.43 without Cr on BN, which was 2.2 eV too low. Three more were stopped unfinished.", "properties": {"electron barrier": {"bar": "missed, with an error in a change of substrate of 0.63 eV, against a bar of 0.40 and 1.31 for predicting no change", "least_change_taken_as_resolved": "0.65 eV"}, "hole barrier": {"bar": "missed, with an error in a change of substrate of 0.80 eV, against a bar of 0.40 and 1.71 for predicting no change", "least_change_taken_as_resolved": "0.8 eV"}}, "failed": {"a barrier's change between two metals on one substrate": "an error of 0.44 eV, against a bar of 0.40 and 0.38 for predicting no change", "work of separation": "an error in a change of 1.04 J/m², against a bar of 0.45 and 0.54 for predicting no change"}}, "known_limit": "Against measurements of liquid metals on crystals with a gap, this method's works of separation did worse than predicting no change. They are those of ideal, clean faces, and can be many times the measured ones, above all on diamond, SiC and nitrides.", "warnings": ["Nothing tests how far the two crystals would react in time, or whether this interface could be grown. Other faces, endings or oxygen contents can give very different values."], "caution": "Some of these results are doubtful; see the notes after them.", "substrate": {"formula": "HfSe2", "space_group": "P-3m1", "lattice_lengths_A": [3.755, 3.755, 6.19], "face": "(0001)", "cells_in_the_ending": 1, "outer_planes_before_relaxing": "Se, Hf at 1.6 Å", "on_the_relaxed_bare_face": "each element's outermost atom lies at a depth of 0.0 Å for Se and 1.6 Å for Hf", "hse06_gap_eV": 1.0, "r2scan_rvv10_gap_without_spin_orbit_coupling_eV": 0.78, "spin_orbit_coupling_included": true, "bare_ionisation_energy_eV": 5.87, "bare_electron_affinity_eV": 4.87}, "film": {"formula": "NbB2", "space_group": "P6/mmm", "lattice_lengths_A": [3.098, 3.098, 3.32], "face": "(11-20)", "cells_in_the_ending": 1, "outer_planes_before_relaxing": "NbB₂, NbB₂ at 1.5 Å", "on_the_relaxed_bare_face": "each element's outermost atom lies at a depth of 0.0 Å for B and 0.1 Å for Nb", "note": "The lattice lengths are the unstrained crystal's, and the bare levels the strained film's.", "bare_work_function_eV": 4.95}, "fit": "2 cells of NbB₂(11-20) on 3 of HfSe₂(0001), with [1-10-1] along [1-100], in 36.6 Å² and 84 atoms; the film is strained by +5.0% and −2.0% in the plane and −0.7% along its normal", "values": {"electron_barrier_eV": 0.18, "hole_barrier_eV": 0.82, "work_of_separation_J_per_m2": 0.85, "shortest_distance_across_A": 2.81, "interface_dipole_eV": -0.1}, "standard_errors": {"electron_barrier_eV": 0.2, "hole_barrier_eV": 0.2, "interface_dipole_eV": 0.2}, "definitions": {"electron_barrier_eV": "The substrate's conduction edge less the Fermi level.", "hole_barrier_eV": "The Fermi level less the substrate's valence edge.", "work_of_separation_J_per_m2": "The energy to part the interface into two relaxed slabs, with the film still strained.", "shortest_distance_across_A": "The shortest distance between an atom of the substrate and one of the film.", "interface_dipole_eV": "How far joining raises the film's levels against the substrate's, from where a common vacuum level puts them.", "standard_errors": "Rough allowances for tied endings, a field in a slab, charge in r²SCAN's bands or a semimetal's gap on the k-mesh. They aren't statistical, and leave out the method's own error."}, "search": ["the learned potential PET-MAD, with D3's dispersion, relaxed 32 placings, and has a work of separation of 0.85 J/m² for this one", "HfSe₂ ends, before relaxing and in one cell of its face, in Se, Hf at 1.6 Å", "NbB₂ ends, before relaxing and in one cell of its face, in NbB₂, NbB₂ at 1.5 Å"], "other_endings": [], "bonding": "shortest distance across 2.81 Å (Nb–Se, the film's atom first); contacts within 1.17 times their covalent radii and 0.7 Å of both atoms' shortest: Nb–Se 5.5 per nm² at 2.81–2.82 Å", "structure": {"cell_A": [[0.0, 6.503, 0.0], [-5.632, -3.252, 0.0], [0.0, 0.0, 50.4]], "symbols": "Se Hf Se Se Hf Se Se Hf Se Se Hf Se Se Hf Se Se Hf Se Se Hf Se Se Hf Se Se Hf Se Se Hf Se Se Hf Se Se Hf Se Nb B B Nb B B Nb B B Nb B B Nb B B Nb B B Nb B B Nb B B Nb B B Nb B B Nb B B Nb B B Nb B B Nb B B Nb B B Nb B B", "substrate_atoms": 36, "positions_from_the_learned_potential_A": [[-1.88, 1.08, 7.65], [-3.76, -0.01, 9.2], [-3.76, 2.17, 10.75], [-1.88, 1.08, 13.86], [-3.75, 0.0, 15.41], [-3.75, 2.17, 16.97], [-1.88, 1.08, 20.05], [-3.75, 0.0, 21.6], [-3.75, 2.17, 23.16], [-1.87, 1.09, 26.21], [-3.69, -0.02, 27.79], [-3.71, 2.22, 29.37], [-3.76, -2.17, 7.65], [-0.0, 6.5, 9.2], [-0.0, 2.17, 10.75], [-3.75, -2.17, 13.86], [0.0, 0.0, 15.41], [-0.0, 2.17, 16.97], [-3.75, -2.17, 20.05], [0.0, 0.0, 21.6], [-0.0, 2.17, 23.16], [-3.74, -2.15, 26.21], [-0.0, 6.49, 27.72], [-0.01, 2.13, 29.37], [-0.0, 4.33, 7.65], [-1.88, 3.25, 9.2], [-1.88, -1.08, 10.75], [-0.0, 4.34, 13.86], [-1.88, 3.25, 15.41], [-1.88, 5.42, 16.97], [-0.0, 4.34, 20.05], [-1.88, 3.25, 21.6], [-1.88, 5.42, 23.16], [-5.56, 1.06, 26.23], [-1.85, 3.29, 27.72], [-1.83, 5.42, 29.3], [-4.65, 0.49, 42.69], [-4.19, -1.97, 42.75], [-2.29, 1.33, 42.75], [-3.24, 2.93, 41.26], [-2.76, 0.51, 41.24], [-3.72, -1.15, 41.24], [-4.65, 0.5, 39.69], [-4.18, -1.94, 39.69], [-2.3, 1.3, 39.69], [-3.24, 2.93, 38.16], [-2.77, 0.5, 38.16], [-3.71, -1.14, 38.16], [-4.65, 0.5, 36.62], [-4.17, -1.94, 36.63], [-2.31, 1.3, 36.63], [-3.24, 2.93, 35.09], [-2.77, 0.51, 35.09], [-3.72, -1.14, 35.09], [-4.64, 0.49, 33.54], [-4.18, -1.95, 33.53], [-2.3, 1.31, 33.53], [-0.4, 1.34, 32.04], [-2.79, 0.44, 32.06], [-3.67, -1.09, 32.06], [-1.83, 5.37, 42.69], [-1.38, 2.9, 42.75], [-5.1, 2.96, 42.75], [-0.42, 1.3, 41.26], [-5.58, 2.13, 41.24], [-0.9, 3.73, 41.24], [-1.83, 5.37, 39.69], [-1.36, 2.94, 39.69], [-5.12, 2.93, 39.69], [-0.42, 1.31, 38.16], [-5.58, 2.13, 38.16], [-0.9, 3.74, 38.16], [-1.83, 5.37, 36.61], [-1.36, 2.94, 36.63], [-5.12, 2.92, 36.63], [-0.42, 1.31, 35.09], [-5.58, 2.13, 35.09], [-0.9, 3.73, 35.09], [-1.83, 5.37, 33.55], [-1.37, 2.93, 33.53], [-5.12, 2.93, 33.53], [-3.27, 2.89, 32.04], [-5.62, 2.07, 32.06], [-0.87, 3.8, 32.07]], "relaxed_positions_A": [[-1.88, 1.08, 7.65], [-3.76, -0.01, 9.2], [-3.76, 2.17, 10.75], [-1.88, 1.08, 13.86], [-3.75, 0.0, 15.41], [-3.75, 2.17, 16.97], [-1.88, 1.08, 20.05], [-3.75, 0.0, 21.6], [-3.75, 2.17, 23.16], [-1.87, 1.09, 26.21], [-3.7, -0.03, 27.79], [-3.72, 2.2, 29.36], [-3.76, -2.17, 7.65], [-0.0, 6.5, 9.2], [-0.0, 2.17, 10.75], [-3.75, -2.17, 13.86], [0.0, 0.0, 15.41], [0.0, 2.17, 16.97], [-3.75, -2.17, 20.05], [0.0, 0.0, 21.6], [0.0, 2.17, 23.16], [-3.75, -2.17, 26.21], [-0.0, 6.49, 27.73], [-0.0, 2.13, 29.36], [-0.0, 4.33, 7.65], [-1.88, 3.25, 9.2], [-1.88, -1.08, 10.75], [0.0, 4.34, 13.86], [-1.88, 3.25, 15.41], [-1.88, 5.42, 16.97], [0.0, 4.34, 20.05], [-1.88, 3.25, 21.6], [-1.88, 5.42, 23.16], [-5.58, 1.06, 26.22], [-1.86, 3.27, 27.73], [-1.85, 5.41, 29.3], [-4.65, 0.49, 42.74], [-4.19, -1.97, 42.8], [-2.29, 1.33, 42.8], [-3.24, 2.93, 41.31], [-2.76, 0.5, 41.29], [-3.72, -1.15, 41.29], [-4.65, 0.49, 39.74], [-4.18, -1.94, 39.74], [-2.3, 1.3, 39.74], [-3.24, 2.93, 38.21], [-2.76, 0.5, 38.21], [-3.71, -1.14, 38.21], [-4.65, 0.49, 36.64], [-4.17, -1.93, 36.65], [-2.31, 1.29, 36.65], [-3.24, 2.93, 35.11], [-2.76, 0.51, 35.11], [-3.72, -1.15, 35.11], [-4.64, 0.49, 33.55], [-4.18, -1.95, 33.54], [-2.3, 1.31, 33.54], [-0.41, 1.34, 32.04], [-2.78, 0.44, 32.06], [-3.67, -1.1, 32.06], [-1.83, 5.37, 42.74], [-1.38, 2.9, 42.8], [-5.1, 2.96, 42.8], [-0.42, 1.3, 41.31], [-5.58, 2.13, 41.29], [-0.9, 3.73, 41.29], [-1.83, 5.37, 39.74], [-1.36, 2.93, 39.74], [-5.12, 2.93, 39.74], [-0.42, 1.3, 38.21], [-5.58, 2.13, 38.21], [-0.9, 3.74, 38.21], [-1.83, 5.37, 36.64], [-1.35, 2.94, 36.65], [-5.12, 2.92, 36.65], [-0.42, 1.3, 35.11], [-5.58, 2.13, 35.11], [-0.9, 3.73, 35.11], [-1.83, 5.37, 33.56], [-1.37, 2.93, 33.54], [-5.12, 2.93, 33.54], [-3.26, 2.9, 32.04], [-5.63, 2.08, 32.07], [-0.88, 3.8, 32.07]], "largest_force_eV_per_A": 0.009}, "notes_on_the_results": {"warnings": ["The Fermi level has reached r²SCAN's own conduction band, whose carriers hold it back, so the barriers are less sure. The edges are read just behind the relaxed atoms."]}, "run_times": ["structure search with the learned potential PET-MAD and D3 (84 atoms): 112 s on 16 vCPUs (Intel Xeon).", "r²SCAN+rVV10 potentials and edges of a bulk crystal in our DFT code (3 atoms): 3 s on 16 vCPUs (AMD EPYC).", "HSE06 band edges of a bulk crystal in our DFT code (3 atoms): 6 s on 16 vCPUs (AMD EPYC).", "r²SCAN+rVV10 relaxation of a slab in our DFT code, 3 runs (36 to 84 atoms): 52 to 459 s each on 16 vCPUs (Intel Xeon).", "r²SCAN+rVV10 single point of a slab in our DFT code, 3 runs (36 to 84 atoms): 36 to 319 s each on 16 vCPUs (Intel Xeon)."]}